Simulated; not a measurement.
{"film": "amorphous In–Ga–Zn oxide (In:Ga:Zn = 3:1:2)", "defect": "an oxygen vacancy", "series": "Oxygen vacancies in amorphous In–Ga–Zn oxide (In:Ga:Zn = 3:1:2), from site to site", "method": "Plane-wave PAW DFT in our DFT code, at the one k-point (¼, ¼, ¼) and at the film's own fixed lattice. r²SCAN found the structures, with the middle of a smooth cutoff at 330 eV in the searches and then at 540 eV. HSE06, DD-PBE0 and HISS are single points at those structures, at 510 eV. DD-PBE0 has 1/ε∞ = 0.26 of exact exchange, by the film's calculated ε∞, and HISS is a double range-separated hybrid. An even number of electrons was relaxed without spin, and then tested for a lower magnetic state in r²SCAN, but in the hybrids only at saddles with a narrow gap. \"HSE06, relaxed\" is no single point, but has each structure converged again in HSE06. At each charge DFT relaxed starting structures about the site, and for a full shell that stayed there a learned potential proposed more. The lowest form at the site was taken, which needn't be the lowest in the cell. Where hops were searched, it then settled, step by step, into any lower minimum that it reaches with its electrons kept, either over less than 0.2 eV or, if that minimum is no hop away, by a way no higher than its lowest hop. Values are for the settled form unless they say otherwise. A vacancy lies at that O site of the perfect film which is left over when all O are matched to those by the least movement, so it can move while trapped electrons stay on some of the same metals. An ionised one often settles at another site, and its main level then includes that move. Annealing, which wasn't done, would let an ionised one find lower sites and the glass close up further about it, and so raise its levels. A hop moves an O or H by over 1.5 Å to another site, or changes what an H is bonded to. It keeps any trapped electrons at every minimum and saddle on its way, and in r²SCAN has a barrier back of at least 0.15 eV. Its barrier is r²SCAN's highest saddle over the start, with no zero-point energy or correction for images. Where it has several, those within 0.1 eV of that one were tested too, and some lower ones, as where its prefactor is large. Its rate adds the waiting time over any of them that lengthens the wait by a quarter or more in some method. An untested one may still be the slowest. A rate is along that one way, and counts no time in any minimum but the start. A hop's end may fall further. A single hop may be undone, so these aren't the activation energies of diffusion. Climbing-image nudged elastic bands (NEBs) ran towards the likeliest neighbouring minima. A saddle was sought at each hump, and any that converged was relaxed down both sides, until saddles, or NEBs with no hump, joined the two ends, or a few rounds had run. The lowest hops found are given, with each sort of end in turn. Rates are from harmonic transition-state theory with quantum modes and no thermal expansion, times Skodje and Truhlar's tunnelling factor for a parabolic barrier. A prefactor is one saddle's rate divided by exp(−barrier/kT), so it includes the zero-point energy, which the barrier leaves out. Every method's rate has r²SCAN's prefactor, in which any other mode within 15 cm⁻¹ of zero counts as 15. The modes are the whole cell's, at the lower cutoff. Structures and charges are r²SCAN's. In, Ga and Zn count as bonded to O within 2.65, 2.35 and 2.5 Å, and to H within 2.45, 2.2 and 2.25. A bond to O is broken or made if it passes that by 0.15 Å on both sides. Coordinates are in Å from the O, the vacant site, the H or the middle of two H.", "film's_making": "The film is modelled by 7 cubic, periodic and stoichiometric cells of 168 atoms, with no surface and no hydrogen of their own. A learned potential cooled each from a melt, at 10 K/ps from 1,900 to 700 K, at no pressure. 1 more of this film's cells was dropped for beginning to crystallise. r²SCAN relaxed the cells to zero pressure, though a cube keeps a shear stress of about 1 GPa, and aged them: it put a vacancy (neutral, and +2) or a proton at each O, or a hydride beside each metal atom, relaxed, undid that and relaxed again, and kept any form that was over 0.04 eV lower with no O–O or metal–metal bond. A wider search can still find lower ones. A sputtered or ALD film isn't made so, and its structure may differ.", "known_errors": "At 34 sites r²SCAN's search was repeated with twice the effort and another seed. Of their 50 lowest barriers, 37 stayed within 0.05 eV. The rest moved by a median of 24%, and three several-fold, mostly as the defect began in another form. At the full cutoff and with opposite finite differences, 12 hops' r²SCAN prefactors moved by 0.08 of a decade (root mean square; 20%), but the harmonic approximation itself wasn't tested. Converged again in cells eight times as large, in r²SCAN at the lower cutoff, 61 barriers moved by 0.10 eV (root mean square; 12% of their mean), and most where the defect rearranges the film widely. Nine more had saddles whose filled level lay over r²SCAN's conduction edge or within 0.3 eV of it, and at least four of those ionised. Even with their electrons kept at the defect, the nine fell by 25% on average (17% in HSE06 at those structures), and two by over 75%. At the same structures, 31 r²SCAN barriers differed in VASP by 0.05 eV (root mean square; 6%). Against the RPA at the same structures, 36 barriers of defects with H were on average 12% lower in r²SCAN, and 7 to 8% in HSE06 and DD-PBE0, while HISS's scattered by 12%. For 24 of bare vacancies, the root mean square difference was 5% in HSE06 and DD-PBE0, 10% in r²SCAN and 14% in HISS. ", "lab_check": "We found no measured barrier or rate that is known to be this defect's, so these values are unchecked. Models of films' anneals and transistors' drift that were built on like calculations have missed their tests against measurements.", "cell": {"atoms": "In36 Ga12 Zn24 O96", "side_Å": 12.93, "film's_density_g/cm³": 6.19}, "site": "cell 4, site 73 (In2GaZn), an O that was chosen at random, apart from its cell's others, but its defect then led to a lower form of the cell, in which it needn't be a typical one", "charges": [{"charge": "+2", "start": {"vacant_O_site_in_the_perfect_film": {"its_metals_(and_how_many_O_each_has)": "Ga at 1.99 Å (5 O), Zn at 2.05 Å (4 O), In at 2.11 Å (5 O), In at 2.15 Å (6 O)", "Bader_charge_e": -1.3, "electron's_potential_energy_over_the_mean_at_O_eV": -0.29}}, "search": "13 relaxations at neighbouring places, 29 NEBs and 24 saddles", "hops": [{"hop": "the vacancy moves", "saddles_on_the_way": 2, "at_the_highest": "a rearrangement on the way", "film's_change": {"furthest_move": "O by 2.14 Å", "move_over_0.5_Å": "5 O and 1 In", "bonds_broken": "6 In–O", "bonds_made": "6 In–O and 1 Zn–O"}, "saddle": {"its_unstable_mode_moves_most": "O", "moving_O's_metals": "Ga at 1.83 Å (5 O), In at 2.21 Å (5 O), In at 2.43 Å (6 O)", "atoms_within_3.5_Å_of_the_moving_O_xyz": "O 0.00 0.00 0.00; Ga 0.11 1.03 1.51; In -1.70 -1.40 -0.13; In 1.13 -0.86 -1.98; O -0.39 -2.18 -1.49; In -1.77 1.94 -1.11; O 2.04 0.45 2.10; O -1.92 1.94 1.15; O -2.90 0.21 -0.69; In 1.98 -1.64 1.53; O -0.31 0.12 3.07; O 2.42 -1.85 -0.51; O 0.48 2.83 1.51; O -2.65 -1.13 1.79; O -0.07 2.87 -1.86; O 0.10 0.31 -3.48", "imaginary_wavenumber_cm⁻¹": 92}, "end": {"metals_about_the_emptied_site": "InGa2"}, "end_over_the_start_eV": {"r²SCAN": -0.23, "HSE06": -0.17, "DD-PBE0": -0.17, "HISS": -0.07, "HSE06, relaxed": -0.18}, "barrier_eV": {"r²SCAN": 0.52, "HSE06": 0.65, "DD-PBE0": 0.67, "HISS": 0.84, "HSE06, relaxed": 0.62}, "barrier's_range_across_methods": {"eV": 0.32, "percent_of_their_mean": 49}, "zero-point_change_eV": -0.07, "other_saddles_that_slow_it": [{"over_r²SCAN's_highest_eV": {"r²SCAN": -0.02, "HSE06": -0.04, "DD-PBE0": -0.05, "HISS": -0.08}, "imaginary_wavenumber_cm⁻¹": 39, "zero-point_change_eV": -0.06, "prefactor_THz": {"100 °C": 170.0, "250 °C": 140.0, "400 °C": 130.0}}], "rates": {"100 °C": {"prefactor_THz": 260.0, "log10_of_the_rate_per_second": {"r²SCAN": 7.2, "HSE06": 5.4, "DD-PBE0": 5.3, "HISS": 3.0, "HSE06, relaxed": 5.9}, "range_in_decades": 4.2}, "250 °C": {"prefactor_THz": 200.0, "log10_of_the_rate_per_second": {"r²SCAN": 9.1, "HSE06": 7.8, "DD-PBE0": 7.7, "HISS": 6.1, "HSE06, relaxed": 8.1}, "range_in_decades": 2.9}, "400 °C": {"prefactor_THz": 180.0, "log10_of_the_rate_per_second": {"r²SCAN": 10.1, "HSE06": 9.1, "DD-PBE0": 9.1, "HISS": 7.9, "HSE06, relaxed": 9.4}, "range_in_decades": 2.3}}, "notes": ["Its rates count the other saddle given too, while the barrier and the prefactor beside them are those of r²SCAN's highest alone. A height over it is from single points at both saddles, as the search left them, with spin tested only at a narrow gap. Relaxed HSE06 takes HSE06's."]}, {"hop": "the vacancy moves", "saddles_on_the_way": 1, "film's_change": {"furthest_move": "O by 2.48 Å", "move_over_0.5_Å": "5 O, 1 In and 1 Ga", "bonds_broken": "3 In–O and 1 Zn–O", "bonds_made": "3 In–O"}, "saddle": {"its_unstable_mode_moves_most": "O", "moving_O's_metals": "Zn at 1.86 Å (4 O), Zn at 1.97 Å (4 O), In at 2.01 Å (5 O)", "atoms_within_3.5_Å_of_the_moving_O_xyz": "O 0.00 0.00 0.00; Zn -0.57 -1.44 1.02; Zn 0.16 -0.09 -1.96; In -0.42 1.96 0.03; O 0.33 1.82 -1.93; O 1.09 -2.21 1.46; O -1.21 -2.61 -0.69; O -1.62 1.83 1.90; O 1.41 2.76 0.78; In 2.62 1.14 1.47; O 1.02 -1.57 -2.79; O -1.94 -1.41 2.41", "imaginary_wavenumber_cm⁻¹": 66}, "end": {"metals_about_the_emptied_site": "InZn4"}, "end_over_the_start_eV": {"r²SCAN": -0.03, "HSE06": 0.09, "DD-PBE0": 0.1, "HISS": 0.22, "HSE06, relaxed": 0.07}, "barrier_eV": {"r²SCAN": 0.59, "HSE06": 0.64, "DD-PBE0": 0.65, "HISS": 0.73, "HSE06, relaxed": 0.61}, "barrier's_range_across_methods": {"eV": 0.14, "percent_of_their_mean": 21}, "zero-point_change_eV": -0.01, "rates": {"100 °C": {"prefactor_THz": 4.2, "log10_of_the_rate_per_second": {"r²SCAN": 4.6, "HSE06": 4.0, "DD-PBE0": 3.8, "HISS": 2.8, "HSE06, relaxed": 4.4}, "range_in_decades": 1.8}, "250 °C": {"prefactor_THz": 4.0, "log10_of_the_rate_per_second": {"r²SCAN": 6.9, "HSE06": 6.4, "DD-PBE0": 6.3, "HISS": 5.6, "HSE06, relaxed": 6.7}, "range_in_decades": 1.3}, "400 °C": {"prefactor_THz": 3.9, "log10_of_the_rate_per_second": {"r²SCAN": 8.2, "HSE06": 7.8, "DD-PBE0": 7.7, "HISS": 7.1, "HSE06, relaxed": 8.0}, "range_in_decades": 1.0}}}, {"hop": "the vacancy moves", "saddles_on_the_way": 1, "at_the_highest": "a rearrangement on the way", "film's_change": {"furthest_move": "O by 2.36 Å", "move_over_0.5_Å": "6 O, 4 Zn and 1 In", "bonds_broken": "6 In–O and 2 Zn–O", "bonds_made": "6 In–O and 5 Zn–O"}, "saddle": {"its_unstable_mode_moves_most": "Zn", "moving_O's_metals": "Ga at 1.86 Å (4 O), In at 2.25 Å (6 O), In at 2.29 Å (6 O), Zn at 2.48 Å (4 O)", "atoms_within_3.5_Å_of_the_moving_O_xyz": "O 0.00 0.00 0.00; Ga -0.77 1.68 -0.14; In -1.74 -0.91 1.10; In 1.65 -0.23 1.57; Zn -0.84 -1.20 -2.00; O -1.81 1.40 1.37; O 2.60 1.23 0.33; O -0.66 -2.68 0.99; O -2.44 -1.47 -0.90; O 0.67 -2.23 -2.08; O -2.08 1.85 -1.45; O 0.10 3.26 0.13; O 2.29 -2.24 0.77; In 2.40 1.37 -1.80; O 1.06 1.88 2.65; In 0.74 -3.36 -0.33", "imaginary_wavenumber_cm⁻¹": 60}, "end": {"metals_about_the_emptied_site": "InGaZn2"}, "end_over_the_start_eV": {"r²SCAN": -0.54, "HSE06": -0.33, "DD-PBE0": -0.32, "HISS": -0.03, "HSE06, relaxed": -0.37}, "barrier_eV": {"r²SCAN": 0.65, "HSE06": 0.68, "DD-PBE0": 0.69, "HISS": 0.81, "HSE06, relaxed": 0.67}, "barrier's_range_across_methods": {"eV": 0.16, "percent_of_their_mean": 23}, "zero-point_change_eV": -0.03, "rates": {"100 °C": {"prefactor_THz": 23.0, "log10_of_the_rate_per_second": {"r²SCAN": 4.6, "HSE06": 4.2, "DD-PBE0": 4.1, "HISS": 2.5, "HSE06, relaxed": 4.3}, "range_in_decades": 2.1}, "250 °C": {"prefactor_THz": 20.0, "log10_of_the_rate_per_second": {"r²SCAN": 7.1, "HSE06": 6.7, "DD-PBE0": 6.7, "HISS": 5.6, "HSE06, relaxed": 6.8}, "range_in_decades": 1.5}, "400 °C": {"prefactor_THz": 19.0, "log10_of_the_rate_per_second": {"r²SCAN": 8.4, "HSE06": 8.2, "DD-PBE0": 8.1, "HISS": 7.3, "HSE06, relaxed": 8.2}, "range_in_decades": 1.2}}}], "notes": ["The search also has a saddle that r²SCAN converged from a structure to which HSE06 had carried a higher one."]}, {"charge": "0", "start": {"vacant_O_site_in_the_perfect_film": {"its_metals_(and_how_many_O_each_has)": "Ga at 1.99 Å (5 O), Zn at 2.05 Å (4 O), In at 2.11 Å (5 O), In at 2.15 Å (6 O)", "Bader_charge_e": -1.3, "electron's_potential_energy_over_the_mean_at_O_eV": -0.29}, "trapped_electrons": {"of_the_highest_filled_level": "In with 3 O has 22% (and gains 0.71 e), In with 5 O has 12% (and gains 0.42 e)", "closest_of_those_metals": "In–In at 2.85 Å, against 3.71 in the perfect film"}}, "search": "14 relaxations at neighbouring places, 16 NEBs and 21 saddles", "ionising": "It can give electrons to the conduction band. In r²SCAN the lowest such way found has its top 0.81 eV over the start. That is only an upper bound, and has no rate, since the band lies well over its true edge at this k-point. That way is lower than any hop that was found at this charge, so in r²SCAN it would probably ionise first.", "hops": [{"hop": "the vacancy moves", "saddles_on_the_way": 2, "film's_change": {"furthest_move": "O by 2.47 Å", "move_over_0.5_Å": "5 O, 3 In and 3 Zn", "bonds_broken": "6 In–O, 1 Ga–O and 1 Zn–O", "bonds_made": "6 In–O, 1 Ga–O and 2 Zn–O"}, "saddle": {"its_unstable_mode_moves_most": "O", "moving_O's_metals": "Ga at 1.87 Å (4 O), Zn at 2.11 Å (4 O), In at 2.28 Å (4 O), In at 2.55 Å (5 O)", "atoms_within_3.5_Å_of_the_moving_O_xyz": "O 0.00 0.00 0.00; Ga -0.88 1.63 0.22; Zn -0.84 -1.28 -1.44; In 1.92 0.49 -1.12; In -1.53 -1.20 1.65; O 2.66 0.91 0.84; O 0.38 2.92 0.15; O -2.41 -1.67 -0.31; O -2.16 1.72 -1.10; In 1.81 -0.45 2.32; O 0.48 -2.57 -1.49; O -1.85 1.96 1.75; O 2.89 -1.29 -1.25; In -1.03 1.50 -2.95; O -1.92 -0.48 -2.85; O -0.69 -3.08 1.47", "imaginary_wavenumber_cm⁻¹": 199}, "end": {"trapped_electrons": {"of_the_highest_filled_level": "In with 4 O has 24% (and gains 0.79 e), In with 5 O has 9% (and gains 0.27 e)", "closest_of_those_metals": "In–In at 3.21 Å, against 3.60 in the perfect film"}, "metals_about_the_emptied_site": "In2Ga"}, "end_over_the_start_eV": {"r²SCAN": 0.47, "HSE06": 0.72, "DD-PBE0": 0.74, "HISS": 1.05, "HSE06, relaxed": 0.7}, "barrier_eV": {"r²SCAN": 1.48, "HSE06": 1.88, "DD-PBE0": 1.99, "HISS": 2.58, "HSE06, relaxed": 1.86}, "barrier's_range_across_methods": {"eV": 1.1, "percent_of_their_mean": 56}, "zero-point_change_eV": -0.14, "rates": {"100 °C": {"prefactor_THz": 99000.0, "log10_of_the_rate_per_second": {"DD-PBE0": -9.9, "HISS": -17.8}, "range_in_decades": 8.0}, "250 °C": {"prefactor_THz": 62000.0, "log10_of_the_rate_per_second": {"DD-PBE0": -2.4, "HISS": -8.1}, "range_in_decades": 5.7}, "400 °C": {"prefactor_THz": 51000.0, "log10_of_the_rate_per_second": {"DD-PBE0": 1.8, "HISS": -2.6}, "range_in_decades": 4.4}}, "notes": ["At the saddle, in r²SCAN, HSE06 and relaxed HSE06, the highest filled level lies over the conduction edge or within 0.3 eV of it, so in a larger cell the band may take its electrons.", "Its prefactor is unusually large, as the modes are much softer at the saddle. The harmonic rate may be too high, or another of its saddles may limit it."]}]}], "note_on_the_runs": "A run of rough relaxations has up to four, with the time of all and the steps of the longest.", "run_times": ["rough r²SCAN relaxations of a search, in our DFT code, 8 runs (167 atoms): 191 to 1,425 s each on 4 vCPUs (AMD EPYC, Intel Xeon).", "rough r²SCAN bands, with their saddles and descents, in our DFT code, 41 runs (167 atoms): 178 to 4,156 s each on 4 vCPUs (AMD EPYC, Intel Xeon).", "rough r²SCAN bands, with their saddles and descents, in our DFT code, 3 runs (167 atoms): 28 to 30 s each on one H100.", "r²SCAN saddle search and single point, in our DFT code, 6 runs (167 atoms): 191 to 1,076 s each on 8 vCPUs (AMD EPYC, Intel Xeon).", "HSE06 saddle search and single point, in our DFT code, 5 runs (167 atoms): 33 to 86 s each on one H100.", "a rough r²SCAN saddle and its descents, in our DFT code (167 atoms): 626 s on 4 vCPUs (AMD EPYC).", "rough r²SCAN bands, with their saddles and descents, in our DFT code (167 atoms): 118 s on 8 vCPUs (AMD EPYC).", "single points in HSE06, DD-PBE0, HISS, with the search for lower states, in our DFT code, 8 runs (167 atoms): 39 to 108 s each on one H100.", "r²SCAN relaxation and single point, in our DFT code, 4 runs (167 atoms): 194 to 617 s each on 8 vCPUs (AMD EPYC, Intel Xeon).", "HSE06 relaxation and single point, in our DFT code, 4 runs (167 atoms): 22 to 27 s each on one H100.", "the whole cell's rough r²SCAN force constants, by finite differences, in our DFT code, 7 runs (167 atoms): 174 to 231 s each on one H100.", "single points in r²SCAN, HSE06, DD-PBE0, HISS, with the search for lower states, in our DFT code, 2 runs (167 atoms): 42 to 65 s each on one H100."]}